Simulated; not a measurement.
{"formula": "Gd2MgSe4", "space_group": "Fd-3m", "property": "Bader charges", "method": {"name": "r²SCAN+rVV10, with Bader's analysis of the density", "program": "our DFT code", "known_error": "In our tests on over 100 crystals, our DFT code's and VASP's mean charges of an element differed by 0.01 e in the median, and by about 0.3 e at most, in perchlorates, where our DFT code's match a calculation with all the electrons."}, "notes": ["A Bader charge is not an oxidation state: in a salt it's usually smaller, and in an alloy it also counts how the atoms share the space.", "Our own script averages the atoms' charges, and gives any maximum of the density on a bond between two like atoms of a non-metal or metalloid to those atoms.", "The remaining notes are on the crystal's structure and ground state.", "The gap in r²SCAN+rVV10 is typically 20 to 30% too narrow, by our tests.", "r²SCAN+rVV10 can choose the wrong magnetic order, or give one to a crystal that really has none."], "caution": "The crystal's structure or ground state is in some doubt; see the notes after the results.", "structure": {"origin_choice": 2, "cell": {"a": 11.672}, "sites": [["Gd", "16c", 0, 0, 0], ["Mg", "8b", 0.375, 0.375, 0.375], ["Se", "32e", 0.2465, 0.2465, 0.2465]], "relaxed_in": "r²SCAN+rVV10", "starting_structure": "a guess, made by putting other elements into another crystal's structure, and relaxing or resizing it with learned potentials"}, "values": {"mean_charges_e": {"Gd": 1.87, "Mg": 1.66, "Se": -1.35}, "mean_basin_volumes_Å3": {"Gd": 17.3, "Mg": 7.2, "Se": 39.2}}, "ground_state": {"method": "r²SCAN+rVV10", "program": "our DFT code", "energy_above_hull_meV_per_atom": 41, "magnetic_order": "antiferromagnetic", "kind_of_order_is_decided_in_this_method": false}, "notes_on_the_results": {"notes": ["The remaining notes are on the crystal's structure and ground state.", "Learned potentials relaxed some other structures of this formula and put them higher, and DFT didn't calculate them, so one may still be lower.", "The magnetic order is undecided, since the lowest states are too close to rank with confidence.", "The gap depends on the order: in r²SCAN+rVV10 and on the same k-points, another state, with a net moment of 7.0 μB per formula unit, has a gap that is 0.17 eV narrower."]}, "run_times": {"this_property": ["Our DFT code, r²SCAN+rVV10 single point with Bader charges (14 atoms, 5×5×5 k-mesh, spin-polarised): 2.2 min on 16 vCPUs (Intel Xeon)."]}}